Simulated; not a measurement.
{"material": "I4/mcm Ni₂B(101) on P6₃/mmc InGaO₃(10-10)", "family": "metals on semiconductors and insulators", "design": {"substrate": "InGaO3", "film": "Ni2B", "fit": 1}, "method": "One abrupt interface between two stoichiometric slabs in vacuum, at 0 K, with the film strained to the substrate. Indices are on the axes of each space group's standard setting. Each crystal was relaxed beforehand in r²SCAN+rVV10 in VASP. The learned potential PET-MAD ranked its faces and endings, and with D3 chose the arrangement, and but for magnetic metals and some other magnets set the film's thinning and inner displacements and each slab's far face, which DFT holds as they are. r²SCAN+rVV10 in our DFT code (PAW, 480 eV, dipole correction) relaxed up to 6 Å on each side of the interface, and the same atoms of each slab alone, for up to three pairs of endings. The values are those of the pair with the highest work of separation less the cost of its two cuts, which is the potential's less what the bare slabs gain in DFT. Band edges are those of the unstrained bulk crystals in HSE06, plus any spin–orbit shift from r²SCAN in VASP, lined up by the atoms' potentials in each slab's middle, and followed to the interface along any field there.", "check_against_measurements": {"summary": "The barriers were compared with published measurements on 249 pairs, whatever face was measured and with a pair's two barriers related by its measured gap, and were 0.45 eV off for electrons and 0.53 for holes (root mean square), with the largest misses on wide gaps. Their differences between two substrates under one metal beat predicting none, though for electrons only narrowly without the gaps of over 5 eV, but those between two metals on one substrate didn't: they were 0.44 eV off against 0.38, though 70% of those measured at 0.2 eV or more had the right sign. The works were compared with those of 62 pairs, mostly from liquid drops on ceramics or glass and then raised by 28% (the median by which the solid metals' calculated surface energies exceed their liquids' measured surface tensions), and were 0.76 J/m² too high on average, most of all on nitrides, SiC and diamond, and their differences were worse than predicting none (1.04 against 0.54 J/m²). The dipole is unchecked. Where two metals' barriers were calculated to differ by 0.65 eV or more, the measured difference was typically a third of that, so a ranking of metals is the calculation's, and may not hold in real contacts. The 25 electron barriers that were calculated at 0.6 eV or less, with 1.5 eV or more for holes, were 0.5 eV too low on average. About a fifth of the library was added after this comparison: most of its magnets, ordered alloys and semimetals, every crystal of over 24 atoms, and those with Pr, Nd or a noble gas. Eleven electron barriers with those metals, seven of them Cr's, were then 0.77 eV off, or 0.43 without Cr on BN, which was 2.2 eV too low. Three more were stopped unfinished.", "properties": {"electron barrier": {"bar": "missed, with an error in a change of substrate of 0.63 eV, against a bar of 0.40 and 1.31 for predicting no change", "least_change_taken_as_resolved": "0.65 eV"}, "hole barrier": {"bar": "missed, with an error in a change of substrate of 0.80 eV, against a bar of 0.40 and 1.71 for predicting no change", "least_change_taken_as_resolved": "0.8 eV"}}, "failed": {"a barrier's change between two metals on one substrate": "an error of 0.44 eV, against a bar of 0.40 and 0.38 for predicting no change", "work of separation": "an error in a change of 1.04 J/m², against a bar of 0.45 and 0.54 for predicting no change"}}, "known_limit": "Against measurements of liquid metals on crystals with a gap, this method's works of separation did worse than predicting no change. They are those of ideal, clean faces, and can be many times the measured ones, above all on diamond, SiC and nitrides.", "warnings": ["Nothing tests how far the two crystals would react in time, or whether this interface could be grown. Other faces, endings or oxygen contents can give very different values."], "substrate": {"formula": "InGaO3", "space_group": "P6_3/mmc", "lattice_lengths_A": [3.322, 3.322, 12.027], "face": "(10-10)", "cells_in_the_ending": 1, "outer_planes_before_relaxing": "GaO₂, In₂O₂ at 1.0 Å, GaO₂ at 1.9 Å, GaO₂ at 2.9 Å", "on_the_relaxed_bare_face": "each element's outermost atom lies at a depth of 0.0 Å for O, 0.3 Å for Ga and 1.0 Å for In", "hse06_gap_eV": 3.3, "r2scan_rvv10_gap_without_spin_orbit_coupling_eV": 2.19, "spin_orbit_coupling_included": true, "bare_ionisation_energy_eV": 7.44, "bare_electron_affinity_eV": 4.15}, "film": {"formula": "Ni2B", "space_group": "I4/mcm", "lattice_lengths_A": [4.922, 4.922, 4.195], "face": "(101)", "cells_in_the_ending": 1, "outer_planes_before_relaxing": "NiB, Ni at 0.5 Å, NiB at 1.7 Å, Ni at 2.1 Å", "on_the_relaxed_bare_face": "each element's outermost atom lies at a depth of 0.0 Å for Ni and 0.3 Å for B", "note": "The lattice lengths are the unstrained crystal's, and the bare levels the strained film's.", "bare_work_function_eV": 4.97}, "fit": "5 cells of Ni₂B(101) on 2 of InGaO₃(10-10), with [10-1] along [1-210], in 79.9 Å² and 245 atoms; the film is strained by +2.7% and −2.3% in the plane and +0.0% along its normal", "values": {"electron_barrier_eV": 0.4, "hole_barrier_eV": 2.9, "work_of_separation_J_per_m2": 1.41, "shortest_distance_across_A": 1.45, "interface_dipole_eV": 0.42}, "standard_errors": {}, "definitions": {"electron_barrier_eV": "The substrate's conduction edge less the Fermi level.", "hole_barrier_eV": "The Fermi level less the substrate's valence edge.", "work_of_separation_J_per_m2": "The energy to part the interface into two relaxed slabs, with the film still strained.", "shortest_distance_across_A": "The shortest distance between an atom of the substrate and one of the film.", "interface_dipole_eV": "How far joining raises the film's levels against the substrate's, from where a common vacuum level puts them."}, "search": ["the learned potential PET-MAD, with D3's dispersion, relaxed 32 placings, and has a work of separation of 1.51 J/m² for this one", "InGaO₃ ends, before relaxing and in one cell of its face, in GaO₂, In₂O₂ at 1.0 Å, GaO₂ at 1.9 Å, GaO₂ at 2.9 Å", "Ni₂B ends, before relaxing and in one cell of its face, in NiB, Ni at 0.5 Å, NiB at 1.7 Å, Ni at 2.1 Å"], "other_endings": [], "bonding": "shortest distance across 1.45 Å (B–O, the film's atom first); contacts within 1.17 times their covalent radii and 0.7 Å of both atoms' shortest: B–O 1.3 per nm² at 1.45 Å, Ni–O 6.3 per nm² at 1.92–2.13 Å, B–Ga 1.3 per nm² at 2.25 Å, Ni–Ga 3.8 per nm² at 2.27–2.73 Å, Ni–In 5.0 per nm² at 2.68–3.00 Å", "structure": {"cell_A": [[-6.643, 0.0, 0.0], [-3.322, -12.027, 0.0], [0.0, 0.0, 44.8]], "symbols": "Ga O O In In O O Ga O O Ga O O In In O O Ga O O Ga O O In In O O Ga O O Ga O O In In O O Ga O O Ga O O In In O O Ga O O Ga O O In In O O Ga O O Ga O O In In O O Ga O O Ga O O In In O O Ga O O Ga O O In In O O Ga O O Ga O O In In O O Ga O O Ga O O In In O O Ga O O Ga O O In In O O Ga O O Ga O O In In O O Ga O O Ga O O In In O O Ga O O Ni B Ni Ni B Ni Ni B Ni Ni B Ni Ni B Ni Ni B Ni Ni B Ni Ni B Ni Ni B Ni Ni B Ni Ni B Ni Ni B Ni Ni B Ni Ni B Ni Ni B Ni Ni B Ni Ni B Ni Ni B Ni Ni B Ni Ni B Ni Ni B Ni Ni B Ni Ni B Ni Ni B Ni Ni B Ni Ni B Ni Ni B Ni Ni B Ni Ni B Ni Ni B Ni Ni B Ni Ni B Ni Ni B Ni Ni B Ni Ni B Ni", "substrate_atoms": 140, "positions_from_the_learned_potential_A": [[-4.98, -9.02, 7.42], [-4.98, -10.84, 7.08], [-4.98, -7.21, 7.07], [-6.64, -11.84, 8.11], [-6.64, -6.22, 8.11], [-6.64, -3.0, 8.21], [-6.64, -9.02, 8.31], [-4.98, -3.01, 8.96], [-4.98, -0.89, 8.95], [-4.98, -5.13, 8.94], [-6.64, -9.02, 10.19], [-6.64, -10.96, 10.12], [-6.64, -7.08, 10.12], [-1.66, -0.05, 10.99], [-4.98, -5.97, 10.99], [-4.98, -3.01, 10.93], [-4.98, -9.02, 11.05], [-6.64, -3.01, 11.91], [-6.64, -1.06, 11.95], [-6.64, -4.96, 11.95], [-4.98, -9.02, 12.91], [-4.98, -10.98, 12.91], [-4.98, -7.07, 12.91], [-3.32, 0.0, 13.87], [-6.64, -6.01, 13.87], [-6.64, -3.01, 13.87], [-6.64, -9.02, 13.87], [-4.98, -3.01, 14.83], [-4.98, -1.05, 14.83], [-4.98, -4.96, 14.83], [-6.64, -9.02, 15.79], [-6.64, -10.98, 15.79], [-6.64, -7.07, 15.79], [-1.66, 0.0, 16.75], [-4.98, -6.01, 16.75], [-4.98, -3.01, 16.75], [-4.98, -9.02, 16.75], [-3.32, -3.01, 17.71], [-3.32, -1.05, 17.71], [-3.32, -4.96, 17.71], [-4.98, -9.02, 18.67], [-4.98, -10.98, 18.67], [-4.98, -7.07, 18.67], [-3.32, 0.0, 19.63], [-6.64, -6.01, 19.63], [-6.64, -3.01, 19.63], [-6.64, -9.02, 19.63], [-4.98, -3.01, 20.59], [-4.98, -1.05, 20.59], [-4.98, -4.96, 20.59], [-6.65, -9.03, 21.56], [-6.66, -10.98, 21.56], [-6.63, -7.07, 21.55], [-4.99, -11.99, 22.51], [-4.97, -6.02, 22.47], [-4.96, -2.98, 22.49], [-4.99, -9.1, 22.58], [-3.31, -2.97, 23.39], [-3.31, -0.97, 23.53], [-3.3, -5.02, 23.44], [-5.0, -9.03, 24.55], [-4.91, -10.99, 24.57], [-5.03, -7.11, 24.39], [-6.71, -11.7, 25.44], [-6.58, -6.08, 25.35], [-6.62, -2.93, 25.26], [-6.72, -9.18, 25.5], [-4.95, -3.15, 26.17], [-4.86, -1.1, 26.14], [-4.88, -5.12, 26.23], [-8.3, -9.02, 7.42], [-8.3, -10.84, 7.08], [-8.3, -7.21, 7.07], [-3.32, -11.84, 8.11], [-3.32, -6.22, 8.11], [-3.32, -3.0, 8.21], [-3.32, -9.02, 8.31], [-1.66, -3.01, 8.96], [-1.66, -0.89, 8.95], [-1.66, -5.13, 8.94], [-3.32, -9.02, 10.19], [-3.32, -10.96, 10.12], [-3.32, -7.08, 10.12], [-4.98, -0.05, 10.99], [-1.66, -5.97, 10.99], [-1.66, -3.01, 10.93], [-8.3, -9.02, 11.05], [-3.32, -3.01, 11.91], [-3.32, -1.06, 11.95], [-3.32, -4.96, 11.95], [-8.3, -9.02, 12.91], [-8.3, -10.98, 12.91], [-8.3, -7.07, 12.91], [-6.64, 0.0, 13.87], [-3.32, -6.01, 13.87], [-3.32, -3.01, 13.87], [-3.32, -9.02, 13.87], [-1.66, -3.01, 14.83], [-1.66, -1.05, 14.83], [-1.66, -4.96, 14.83], [-3.32, -9.02, 15.79], [-3.32, -10.98, 15.79], [-3.32, -7.07, 15.79], [-4.98, 0.0, 16.75], [-8.3, -6.01, 16.75], [-1.66, -3.01, 16.75], [-8.3, -9.02, 16.75], [-6.64, -3.01, 17.71], [-6.64, -1.05, 17.71], [-6.64, -4.96, 17.71], [-8.3, -9.02, 18.67], [-8.3, -10.98, 18.67], [-8.3, -7.07, 18.67], [-6.64, 0.0, 19.63], [-3.32, -6.01, 19.63], [-3.32, -3.01, 19.63], [-3.32, -9.02, 19.63], [-1.66, -3.01, 20.59], [-1.66, -1.05, 20.59], [-1.66, -4.96, 20.59], [-3.33, -9.03, 21.56], [-3.32, -10.99, 21.56], [-3.33, -7.08, 21.55], [-4.98, -0.01, 22.49], [-8.29, -6.03, 22.47], [-1.66, -3.0, 22.49], [-8.32, -9.01, 22.55], [-6.63, -3.01, 23.37], [-6.67, -1.03, 23.46], [-6.62, -4.96, 23.44], [-8.36, -9.01, 24.5], [-8.43, -10.94, 24.42], [-8.22, -7.08, 24.42], [-6.59, -0.08, 25.41], [-3.26, -6.18, 25.31], [-3.29, -3.09, 25.24], [-3.35, -8.78, 25.53], [-1.67, -3.03, 26.13], [-1.82, -1.06, 26.44], [-1.52, -4.98, 26.19], [-2.11, -1.66, 37.73], [-7.36, -3.22, 37.5], [-2.69, -4.1, 37.34], [-7.32, -4.85, 36.27], [-5.98, -3.24, 36.01], [-1.28, -2.44, 35.67], [-2.6, -4.05, 34.63], [-4.56, -3.22, 34.39], [-6.52, -4.05, 34.13], [-1.19, -2.43, 33.05], [-3.15, -3.25, 32.79], [-1.79, -4.83, 32.53], [-6.43, -4.05, 31.5], [-1.74, -3.21, 31.19], [-3.72, -4.05, 30.99], [-1.74, -4.89, 30.01], [-7.05, -3.28, 29.65], [-2.36, -2.36, 29.3], [-3.66, -4.04, 28.41], [-5.64, -3.23, 28.32], [-7.62, -4.18, 27.96], [-5.43, -4.07, 37.73], [-4.04, -5.63, 37.5], [-6.02, -6.51, 37.34], [-4.0, -7.25, 36.27], [-2.66, -5.64, 36.01], [-4.6, -4.84, 35.67], [-5.92, -6.46, 34.63], [-7.88, -5.63, 34.39], [-3.2, -6.46, 34.13], [-4.51, -4.83, 33.05], [-6.47, -5.65, 32.79], [-5.11, -7.24, 32.53], [-3.09, -6.49, 31.47], [-5.06, -5.65, 31.22], [-7.01, -6.51, 30.93], [-4.98, -7.27, 29.87], [-3.71, -5.68, 29.63], [-5.69, -4.89, 29.41], [-6.97, -6.56, 28.25], [-2.38, -5.65, 28.25], [-4.38, -6.29, 27.76], [-5.43, -8.88, 37.73], [-4.04, -10.44, 37.5], [-6.02, -11.32, 37.34], [-0.68, -0.04, 36.27], [-9.3, -10.45, 36.01], [-4.6, -9.65, 35.67], [-5.92, -11.27, 34.63], [-7.88, -10.44, 34.39], [-3.2, -11.27, 34.13], [-4.51, -9.64, 33.05], [-6.47, -10.46, 32.79], [-1.79, -0.02, 32.53], [-3.12, -11.25, 31.44], [-5.06, -10.45, 31.16], [-7.02, -11.25, 30.94], [-5.03, -12.02, 29.81], [-3.52, -10.34, 29.44], [-5.43, -9.62, 29.21], [-6.86, -11.33, 28.24], [-8.81, -10.46, 27.97], [-4.12, -11.21, 27.78], [-2.11, -6.48, 37.73], [-7.36, -8.03, 37.5], [-2.69, -8.91, 37.34], [-7.32, -9.66, 36.27], [-5.98, -8.05, 36.01], [-7.92, -7.25, 35.67], [-2.6, -8.86, 34.63], [-4.56, -8.03, 34.39], [-6.52, -8.86, 34.13], [-7.83, -7.24, 33.05], [-3.15, -8.06, 32.79], [-8.43, -9.64, 32.53], [-6.41, -8.88, 31.37], [-8.37, -8.06, 31.15], [-3.63, -8.89, 30.91], [-8.24, -9.61, 29.7], [-6.92, -8.11, 29.43], [-2.4, -7.33, 29.25], [-3.53, -8.85, 27.54], [-5.5, -7.97, 28.02], [-7.23, -9.01, 27.5], [-8.75, -11.29, 37.73], [-4.04, -0.82, 37.5], [-6.02, -1.7, 37.34], [-4.0, -2.44, 36.27], [-2.66, -0.83, 36.01], [-4.6, -0.03, 35.67], [-5.92, -1.65, 34.63], [-1.24, -0.82, 34.39], [-3.2, -1.65, 34.13], [-4.51, -0.02, 33.05], [-6.47, -0.84, 32.79], [-5.11, -2.43, 32.53], [-3.09, -1.64, 31.48], [-5.08, -0.78, 31.22], [-7.06, -1.61, 30.95], [-5.0, -2.41, 30.01], [-3.7, -0.82, 29.65], [-8.93, -12.0, 29.33], [-6.91, -1.7, 28.4], [-2.18, -0.83, 27.83], [-4.37, -1.59, 27.91]], "relaxed_positions_A": [[-4.98, -9.02, 7.42], [-4.98, -10.84, 7.08], [-4.98, -7.21, 7.07], [-6.64, -11.84, 8.11], [-6.64, -6.22, 8.11], [-6.64, -3.0, 8.21], [-6.64, -9.02, 8.31], [-4.98, -3.01, 8.96], [-4.98, -0.89, 8.95], [-4.98, -5.13, 8.94], [-6.64, -9.02, 10.19], [-6.64, -10.96, 10.12], [-6.64, -7.08, 10.12], [-1.66, -0.05, 10.99], [-4.98, -5.97, 10.99], [-4.98, -3.01, 10.93], [-4.98, -9.02, 11.05], [-6.64, -3.01, 11.91], [-6.64, -1.06, 11.95], [-6.64, -4.96, 11.95], [-4.98, -9.02, 12.91], [-4.98, -10.98, 12.91], [-4.98, -7.07, 12.91], [-3.32, 0.0, 13.87], [-6.64, -6.01, 13.87], [-6.64, -3.01, 13.87], [-6.64, -9.02, 13.87], [-4.98, -3.01, 14.83], [-4.98, -1.05, 14.83], [-4.98, -4.96, 14.83], [-6.64, -9.02, 15.79], [-6.64, -10.98, 15.79], [-6.64, -7.07, 15.79], [-1.66, 0.0, 16.75], [-4.98, -6.01, 16.75], [-4.98, -3.01, 16.75], [-4.98, -9.02, 16.75], [-3.32, -3.01, 17.71], [-3.32, -1.05, 17.71], [-3.32, -4.96, 17.71], [-4.98, -9.02, 18.67], [-4.98, -10.98, 18.67], [-4.98, -7.07, 18.67], [-3.32, 0.0, 19.63], [-6.64, -6.01, 19.63], [-6.64, -3.01, 19.63], [-6.64, -9.02, 19.63], [-4.98, -3.01, 20.59], [-4.98, -1.05, 20.59], [-4.98, -4.96, 20.59], [-6.65, -9.02, 21.57], [-6.66, -10.97, 21.54], [-6.63, -7.08, 21.54], [-4.99, -11.98, 22.52], [-4.97, -6.02, 22.48], [-4.96, -2.98, 22.49], [-4.99, -9.09, 22.57], [-3.31, -2.97, 23.39], [-3.31, -0.97, 23.51], [-3.31, -5.02, 23.44], [-4.99, -9.03, 24.56], [-4.91, -10.98, 24.55], [-5.03, -7.12, 24.38], [-6.72, -11.66, 25.45], [-6.59, -6.08, 25.35], [-6.63, -2.91, 25.26], [-6.72, -9.2, 25.48], [-4.95, -3.15, 26.18], [-4.85, -1.09, 26.11], [-4.89, -5.11, 26.19], [-8.3, -9.02, 7.42], [-8.3, -10.84, 7.08], [-8.3, -7.21, 7.07], [-3.32, -11.84, 8.11], [-3.32, -6.22, 8.11], [-3.32, -3.0, 8.21], [-3.32, -9.02, 8.31], [-1.66, -3.01, 8.96], [-1.66, -0.89, 8.95], [-1.66, -5.13, 8.94], [-3.32, -9.02, 10.19], [-3.32, -10.96, 10.12], [-3.32, -7.08, 10.12], [-4.98, -0.05, 10.99], [-1.66, -5.97, 10.99], [-1.66, -3.01, 10.93], [-8.3, -9.02, 11.05], [-3.32, -3.01, 11.91], [-3.32, -1.06, 11.95], [-3.32, -4.96, 11.95], [-8.3, -9.02, 12.91], [-8.3, -10.98, 12.91], [-8.3, -7.07, 12.91], [-6.64, 0.0, 13.87], [-3.32, -6.01, 13.87], [-3.32, -3.01, 13.87], [-3.32, -9.02, 13.87], [-1.66, -3.01, 14.83], [-1.66, -1.05, 14.83], [-1.66, -4.96, 14.83], [-3.32, -9.02, 15.79], [-3.32, -10.98, 15.79], [-3.32, -7.07, 15.79], [-4.98, 0.0, 16.75], [-8.3, -6.01, 16.75], [-1.66, -3.01, 16.75], [-8.3, -9.02, 16.75], [-6.64, -3.01, 17.71], [-6.64, -1.05, 17.71], [-6.64, -4.96, 17.71], [-8.3, -9.02, 18.67], [-8.3, -10.98, 18.67], [-8.3, -7.07, 18.67], [-6.64, 0.0, 19.63], [-3.32, -6.01, 19.63], [-3.32, -3.01, 19.63], [-3.32, -9.02, 19.63], [-1.66, -3.01, 20.59], [-1.66, -1.05, 20.59], [-1.66, -4.96, 20.59], [-3.33, -9.03, 21.57], [-3.32, -10.98, 21.54], [-3.33, -7.09, 21.54], [-4.98, -0.0, 22.5], [-8.29, -6.02, 22.48], [-1.66, -3.01, 22.48], [-8.32, -9.02, 22.53], [-6.64, -3.0, 23.38], [-6.67, -1.03, 23.44], [-6.62, -4.96, 23.43], [-8.36, -9.02, 24.49], [-8.44, -10.94, 24.41], [-8.22, -7.09, 24.4], [-6.6, -0.1, 25.41], [-3.25, -6.18, 25.33], [-3.29, -3.09, 25.24], [-3.34, -8.77, 25.53], [-1.68, -3.02, 26.15], [-1.87, -1.04, 26.46], [-1.54, -4.98, 26.14], [-2.09, -1.68, 37.76], [-7.35, -3.24, 37.52], [-2.68, -4.12, 37.37], [-7.31, -4.86, 36.3], [-5.96, -3.25, 36.03], [-1.26, -2.45, 35.7], [-2.58, -4.06, 34.65], [-4.54, -3.24, 34.41], [-6.5, -4.07, 34.16], [-1.17, -2.44, 33.08], [-3.13, -3.26, 32.82], [-1.77, -4.85, 32.56], [-6.43, -4.06, 31.53], [-1.74, -3.22, 31.23], [-3.71, -4.06, 31.0], [-1.72, -4.89, 30.02], [-7.04, -3.28, 29.68], [-2.35, -2.37, 29.32], [-3.67, -4.03, 28.43], [-5.66, -3.23, 28.32], [-7.63, -4.18, 27.97], [-5.41, -4.08, 37.76], [-4.03, -5.64, 37.52], [-6.0, -6.52, 37.37], [-3.99, -7.27, 36.3], [-2.64, -5.66, 36.03], [-4.58, -4.86, 35.7], [-5.9, -6.47, 34.65], [-7.86, -5.64, 34.41], [-3.18, -6.47, 34.16], [-4.49, -4.85, 33.08], [-6.45, -5.67, 32.82], [-5.09, -7.25, 32.56], [-3.07, -6.49, 31.49], [-5.05, -5.66, 31.25], [-7.01, -6.52, 30.95], [-4.98, -7.26, 29.9], [-3.7, -5.67, 29.67], [-5.69, -4.88, 29.44], [-6.98, -6.55, 28.29], [-2.4, -5.64, 28.28], [-4.38, -6.28, 27.78], [-5.41, -8.89, 37.76], [-4.03, -10.45, 37.52], [-6.0, -11.33, 37.37], [-0.67, -0.05, 36.3], [-9.28, -10.47, 36.03], [-4.58, -9.67, 35.7], [-5.9, -11.28, 34.65], [-7.86, -10.45, 34.41], [-3.18, -11.28, 34.16], [-4.49, -9.66, 33.08], [-6.45, -10.48, 32.82], [-1.77, -0.04, 32.56], [-3.11, -11.26, 31.47], [-5.05, -10.46, 31.2], [-7.01, -11.26, 30.95], [-5.01, -12.02, 29.82], [-3.53, -10.36, 29.51], [-5.41, -9.62, 29.24], [-6.87, -11.32, 28.29], [-8.81, -10.48, 28.0], [-4.08, -11.22, 27.8], [-2.09, -6.49, 37.76], [-7.35, -8.05, 37.52], [-2.68, -8.93, 37.37], [-7.31, -9.67, 36.3], [-5.96, -8.06, 36.03], [-7.91, -7.26, 35.7], [-2.58, -8.88, 34.65], [-4.54, -8.05, 34.41], [-6.5, -8.88, 34.16], [-7.82, -7.25, 33.08], [-3.13, -8.07, 32.82], [-8.41, -9.66, 32.56], [-6.41, -8.88, 31.4], [-8.37, -8.07, 31.18], [-3.63, -8.9, 30.94], [-8.25, -9.61, 29.73], [-6.91, -8.12, 29.45], [-2.41, -7.33, 29.27], [-3.53, -8.88, 27.57], [-5.5, -7.96, 28.07], [-7.2, -9.0, 27.54], [-8.74, -11.3, 37.76], [-4.03, -0.83, 37.52], [-6.0, -1.71, 37.37], [-3.99, -2.46, 36.3], [-2.64, -0.85, 36.03], [-4.58, -0.05, 35.7], [-5.9, -1.66, 34.65], [-1.22, -0.83, 34.41], [-3.18, -1.66, 34.16], [-4.49, -0.04, 33.08], [-6.45, -0.86, 32.82], [-5.09, -2.44, 32.56], [-3.08, -1.64, 31.49], [-5.07, -0.79, 31.26], [-7.05, -1.63, 30.97], [-5.01, -2.42, 30.01], [-3.68, -0.83, 29.67], [-8.94, -12.01, 29.37], [-6.92, -1.71, 28.43], [-2.19, -0.84, 27.85], [-4.39, -1.57, 27.91]], "largest_force_eV_per_A": 0.057}, "run_times": ["structure search with the learned potential PET-MAD and D3 (245 atoms): 626 s on 16 vCPUs (Intel Xeon).", "r²SCAN+rVV10 potentials and edges of a bulk crystal in our DFT code (10 atoms): 6 s on 16 vCPUs (AMD EPYC).", "HSE06 band edges of a bulk crystal in our DFT code (10 atoms): 8 s on 16 vCPUs (AMD EPYC).", "r²SCAN+rVV10 relaxation of a slab in our DFT code, 3 runs (105 to 245 atoms): 150 to 1,682 s each on 16 vCPUs (Intel Xeon).", "r²SCAN+rVV10 single point of a slab in our DFT code (245 atoms): 1,025 s on 60 vCPUs (Intel Xeon).", "r²SCAN+rVV10 single point of a slab in our DFT code, 2 runs (105 to 140 atoms): 220 to 228 s each on 16 vCPUs (Intel Xeon)."]}